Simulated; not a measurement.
{"capacitor": "A film of polar (Pca2₁) Hf₀.₅Zr₀.₅O₂ (001), 8 cation planes thick, at the polar bulk's lattice, between N-ended WN(0001) electrodes", "model": "It's a periodic stack at 0 K, which starts as one domain with abrupt, coherent interfaces, though the search may move their outermost anions. One slab of the electrode joins the film's top to the next image's bottom, which shorts the capacitor. The cell's area is 26.4 Å², each plane has 2 of the film's cations, and the electrodes are strained onto it. The alloy is one ordered arrangement, with the same composition in every layer, so its gap can differ from a random alloy's. Unless a change is named, the film starts stoichiometric, with each face ending in half of a plane of O, one for each outermost cation. Polarisation is counted from the cubic fluorite's, with every O kept between its two planes of cations.", "method": "Plane-wave PAW DFT in VASP 6.6.1 at 520 eV, with 6 irreducible k-points, Gaussian smearing of 0.15 eV and no spin. For each face the learned potential PET-MAD proposed structures, from a basin-hopping search of the registry and the outermost atoms' places, at one orientation of the electrode. Where it found several low ones, they were ranked by three DFT steps each, in a film of 6 cation planes whose middle was held as in the bulk. The whole stack's atoms and its third cell vector were then relaxed in r²SCAN+rVV10, with PET-MAD proposing the steps. Every other method is a single point on that structure. A barrier is the distance from the Fermi level to the film's band edge, extrapolated to its outermost cations along the straight line of the electrostatic potential at its middle's atoms, whose slope is the field. In a polar (001) fluorite that line is fitted with a tail from each face, which falls to 31% a plane, so its field is the one that the middle would have without the faces' distortions. r²SCAN+rVV10's edges are those of a crystal that repeats the film's middle, on a Γ-centred mesh and without spin–orbit coupling. Each other method's edges are those, moved by its difference from r²SCAN+rVV10 in the bulk. r²SCAN+rVV10, PBEsol, LDA and RPBE, whose gaps are too small, are each self-consistent in the whole stack. The values with HSE06's edges keep r²SCAN+rVV10's potential and Fermi level in the stack. Here HSE06 is also self-consistent in the whole stack, electrode included, on a coarser mesh of 2 irreducible k-points. Its difference from r²SCAN+rVV10 on that mesh is added to r²SCAN+rVV10's values on the usual one. A hybrid isn't reliable in metals, so neither HSE06 value is a reference for the other. As a second code, Quantum ESPRESSO 7.5 repeats PBEsol on the same structure and k-points, with PseudoDojo's norm-conserving pseudopotentials at 84 Ry.", "known_errors": "These ideal interfaces miss our marks against measured ones, which are rough, oxidised and full of defects. Our 52 barriers with HSE06's edges are a mean of 0.6 eV (28%) off, counting three that we couldn't calculate as wholly wrong, and their changes between electrodes 0.47 eV (94%), with 71% of signs right. In GaN the Fermi level always came out too near the valence band, by up to 1.2 eV. In our own tests, HSE06 in the whole stack differed from its edges alone by a mean of 0.15 eV, and by up to 0.7 (25%). An electrode twice as thick moved two stacks' barriers by up to 0.07 eV (3%), and Quantum ESPRESSO matched VASP's PBEsol barriers to a mean of 0.01 eV (under 1%). Faces of nearly the same energy can have very different barriers, and the search can miss a lower one. Between HfO₂, Hf₀.₅Zr₀.₅O₂ and ZrO₂ on one electrode, beyond the usual shift between those films, 30% of the barriers differed by over 0.25 eV (14% of their mean), and the worst by 2.5 eV, which can reverse the change on switching. So such a difference may come from the face that was found, and not from the film or electrode.", "doubts": ["The electrode is strained by up to 7.2%."], "the_film's_bulk": {"lattice": "stress-free", "atoms_in_its_cell": 12, "that_cell's_r²SCAN+rVV10_edges_A": [5.245, 5.035, 5.057], "angles_deg": [90.0, 90.0, 90.0], "gaps_eV": {"r²SCAN+rVV10": 4.59, "PBEsol": 4.03, "LDA": 3.97, "RPBE": 4.14, "TASK": 5.33, "HSE06": 5.75}, "the_polar_phase's_r²SCAN+rVV10_polarisation_across_the_film_uC_per_cm2": 54.7, "its_PBEsol_optical_permittivity": 5.22}, "the_electrodes": {"crystal": "NiAs-type WN", "face": "N-ended WN(0001)", "r²SCAN+rVV10_bulk_a_b_c_A": [2.826, 2.826, 5.783], "principal_strains_to_fit_the_film_percent": [2.9, -7.2], "atomic_planes": 7, "atoms_in_its_first_plane": {"N": 4}}, "outcome_polarised_upwards": "It stays polar, with 135% of the bulk's polarisation across its middle.", "notes_on_the_results": {"doubts": ["In this stack, the bottom electrode's plane 2, counted from the film, rearranged, with atoms 1.0 Å (rms) from its crystal's sites.", "In this stack, the top electrode's plane 2, counted from the film, rearranged, with atoms 0.6 Å (rms) from its crystal's sites."]}, "run_times": ["search for an interface's structure with the learned potential PET-MAD, 2 runs (52 atoms): 230 to 276 s each on 32 vCPUs (AMD EPYC, Intel Xeon).", "first relaxation of a capacitor with the learned potential PET-MAD, 4 runs (64 to 76 atoms): 13 to 27 s each on 8 vCPUs (AMD EPYC, Intel Xeon).", "PBEsol single points of a capacitor, and of a crystal that repeats its film's middle, in Quantum ESPRESSO (76 atoms): 1,255 s on 32 vCPUs (Intel Xeon)."]}